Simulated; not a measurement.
{"property": "binding of a point defect to a dislocation", "host": "Pt", "host_structure": "fcc", "dislocation": "1/2⟨110⟩ edge dislocation", "burgers_vector": "1/2⟨110⟩, 2.77 Å long", "line": "⟨112⟩", "glide_plane": "{111}", "defect": "Y in place of Pt", "series": ["Substitutes for Pt, and its vacancy, at the 1/2⟨110⟩ edge dislocation in Pt, by defect", "Y in place of Pt at the dislocations of Pt, by dislocation", "Substitutional Y at the 1/2⟨110⟩ edge dislocation in fcc elements, by host"], "definition": "The defect's energy in the perfect crystal less that at its best place found at the core, each over the same cell without it, so that a positive value means attraction. The defect is defined by the atoms added and removed, and may take any shape.", "cell": "A periodic cell of 744 atoms, 9.6 Å long along the line, has two straight dislocations of opposite sign. Each lies 25 Å from the nearest other, and the cell was strained to cancel its mean normal stresses across the line, which leaves shear stresses of up to 0.5 GPa. Like dislocations repeat every 43 Å on a glide plane, which makes a split or spread core narrower than a lone one. One dislocation takes the defect.", "method": "Plane-wave PAW DFT in our DFT code, at 0 K, with no vibrations or spin–orbit coupling. Every run has a cutoff of 330 eV (the middle of its fade, and below the program's default for many elements), with our DFT code's larger frozen core for Pt, and Gaussian smearing of 0.25 eV. PBEsol relaxed the structures, at its own lattice. The values in r²SCAN and RPBE are single points on those, scaled to each one's own volume. Each supercell's energy follows our DFT code's search for lower electronic states, magnetic ones included. The reference is a perfect supercell of 288 atoms with the same length along the line. Forces are under 0.02 eV/Å, with the atoms over 11 Å across the line from the defect held, on a 1×1×2 k-mesh that is shifted by a quarter step. Half-shifted meshes of 2×2×7 and 3×3×7 in the two cells, run from the same moments with no new search, change PBEsol's binding by +0.03 eV, which is added to each method's value. They also decide between places within 0.08 eV.", "search": "At the core the learned potential PET-MAD made 47 relaxations, from unlike sites and from random leaps. DFT relaxed 6 structures: the lowest of those and some sites picked for their strain or bonding. The perfect crystal was searched likewise, with 1 in DFT.", "known_errors": "This kind of calculation narrowly missed its check against measurements. r²SCAN gave 9 of 13 bindings within a factor of 1.5 (median error 18%), while H in Al, N in Fe, O in Ta and Ag in Al were 36 to 70% too weak. Differences between like cases had 13 of 16 signs right, but a median error of 53%, where 50% was allowed. That covers only the hosts Al, Fe, Ni, Cu, Ag, Ta and W. In a test with embedded-atom potentials, this cell bound a vacancy 16% more strongly in Al and 26% more strongly in Cu than a cell over twice as wide. In 5 DFT repeats, a line at least half as long again changed the binding by 0.015 eV (3%) on average. In 11 random cases, a search twice as wide and from another seed changed none by over 0.03 eV (3%). On nine bindings in Al, Cu, Mo and W, eight of them in smaller cells, r²SCAN in VASP differed by 0.012 eV (2%) on average, and by at most 0.035 eV (9%). On 27 in Al, Nb and Ta it differed by 0.029 eV (4%) on average, and most for Fe, whose moments differed too: by 0.12 eV (14%) in Ta, and by 0.23 eV in Nb, where our DFT code found no binding. In 58 tests of r²SCAN, PBEsol and RPBE on small cells, these settings gave forces within 0.5% of those at 600 eV with the default cores.", "binding_energy_eV": {"PBEsol": 1.6, "r²SCAN": 1.84, "RPBE": 1.6}, "agreement": "All find attraction. They span 0.24 eV, or 14% of their mean size.", "by_place": {"about": "PBEsol's binding at each unlike place that it relaxed, on the relaxations' mesh, plus the finer meshes' change of the best place's binding. So the other rows can be 0.1 eV off.", "columns": ["x from the core's middle (Å)", "y", "the clean site's volume (% over the crystal's)", "nearest atoms", "binding (eV)"], "rows": [[-0.5, 3.0, 4.5, "14 Pt at 2.89–3.39 Å", 1.6], [-0.5, 1.3, 8.3, "12 Pt at 2.74–3.17 Å", 0.94], [2.5, 1.3, 7.8, "13 Pt at 2.75–3.39 Å", 0.9], [7.8, -12.2, -0.1, "12 Pt at 2.80–2.82 Å", -0.01, "between the dislocations"], [-3.2, -0.2, -1.6, "10 Pt at 2.68–3.27 Å", -0.23], [3.6, -0.3, -1.5, "12 Pt at 2.69–3.36 Å", -0.37]]}, "structures_in_PBEsol": {"about": "Of the main states. Atoms are given in Å from the guest, with z along the line, and at the core y normal to {111}. The crystal's nearest neighbours are 2.77 Å apart. A Löwdin charge depends on its basis, and suits only a comparison of the two places.", "clean_core": {"atoms_unlike_the_crystal's_by_common_neighbour_analysis_in_4.80_ang_of_line": {"hcp": 6, "other": 8}}, "at_the_core": {"ang_from_the_core's_middle": 3.0, "side": "away from the extra half-plane (stretched)", "clean_site's_Voronoi_volume_percent_over_the_crystal's": 4.5, "nearest_atoms": "14 Pt at 2.89–3.39 Å", "ang_off_its_site": 0.45, "host_atoms_that_moved_over_0.3_bonds": 1, "Lowdin_charge_e": 0.0, "moment_added_to_the_cell_muB": 0.0, "atoms": ["Y 0.00 0.00 0.00", "Pt -2.07 -1.78 -0.95", "Pt 2.08 -1.81 -0.90", "Pt -0.03 -1.61 2.48", "Pt -1.74 0.42 2.38", "Pt 0.00 2.46 -1.71", "Pt 1.62 0.35 -2.49", "Pt 1.42 2.54 0.71", "Pt 1.66 0.40 2.47", "Pt -1.44 2.57 0.68", "Pt -1.66 0.40 -2.49", "Pt 0.00 -3.01 0.32", "Pt 3.05 0.49 -0.03", "Pt -3.08 0.53 -0.08", "Pt -0.05 -1.71 -2.93", "Pt -0.03 2.49 3.10", "Pt 3.24 -1.69 1.62", "Pt -3.38 -1.66 1.50"]}, "in_the_perfect_crystal": {"nearest_atoms": "12 Pt at 2.80–2.81 Å", "ang_off_its_site": 0.0, "host_atoms_that_moved_over_0.3_bonds": 0, "Lowdin_charge_e": -0.25, "moment_added_to_the_cell_muB": 0.0, "atoms": ["Y 0.00 0.00 0.00", "Pt 1.40 0.00 -2.43", "Pt -1.40 0.00 2.43", "Pt -1.41 0.00 -2.43", "Pt 1.41 0.00 2.43", "Pt -2.81 0.00 0.00", "Pt 2.81 0.00 0.00", "Pt 1.40 -2.29 -0.81", "Pt -1.40 2.29 0.81", "Pt -1.40 -2.29 -0.81", "Pt 1.40 2.29 0.81", "Pt 0.00 -2.29 1.62", "Pt 0.00 2.29 -1.62", "Pt 0.00 -2.26 -3.19", "Pt 0.00 2.26 3.19", "Pt 2.77 2.26 -1.60", "Pt -2.77 -2.26 1.60", "Pt -2.77 2.26 -1.60", "Pt 2.77 -2.26 1.60"]}}, "run_times": ["PBEsol relaxation of the host alone in the dipole's cell, with a search for lower electronic states, in our DFT code (744 atoms): 290 s on one H100.", "a search of a defect's sites and shapes, with the learned potential PET-MAD, 2 runs (288 to 744 atoms): 118 to 421 s each on 16 vCPUs (AMD EPYC 9755).", "PBEsol relaxation of the defect in the dipole's cell, with a search for lower electronic states, in our DFT code, 6 runs (744 atoms): 238 to 298 s each on one H100.", "PBEsol relaxation of the host after the guest has left, in the dipole's cell, with a search for lower electronic states, in our DFT code (744 atoms): 262 s on one H100.", "PBEsol single point of the host alone in the dipole's cell, on a finer mesh, in our DFT code (744 atoms): 273 s on one H100.", "PBEsol single point of the defect in the dipole's cell, on a finer mesh, in our DFT code (744 atoms): 296 s on one H100.", "r²SCAN single point of the defect in the dipole's cell, with a search for lower electronic states, in our DFT code (744 atoms): 416 s on one H100.", "r²SCAN single point of the host alone in the dipole's cell, with a search for lower electronic states, in our DFT code (744 atoms): 395 s on one H100.", "RPBE single point of the defect in the dipole's cell, with a search for lower electronic states, in our DFT code (744 atoms): 225 s on one H100.", "RPBE single point of the host alone in the dipole's cell, with a search for lower electronic states, in our DFT code (744 atoms): 213 s on one H100.", "PBEsol relaxation of the host alone in the perfect supercell, with a search for lower electronic states, in our DFT code (288 atoms): 32 s on one H100.", "PBEsol relaxation of the defect in the perfect supercell, with a search for lower electronic states, in our DFT code (288 atoms): 42 s on one H100.", "PBEsol single point of the host alone in the perfect supercell, on a finer mesh, in our DFT code (288 atoms): 36 s on one H100.", "PBEsol single point of the defect in the perfect supercell, on a finer mesh, in our DFT code (288 atoms): 33 s on one H100.", "r²SCAN single point of the defect in the perfect supercell, with a search for lower electronic states, in our DFT code (288 atoms): 56 s on one H100.", "r²SCAN single point of the host alone in the perfect supercell, with a search for lower electronic states, in our DFT code (288 atoms): 52 s on one H100.", "RPBE single point of the defect in the perfect supercell, with a search for lower electronic states, in our DFT code (288 atoms): 30 s on one H100.", "RPBE single point of the host alone in the perfect supercell, with a search for lower electronic states, in our DFT code (288 atoms): 32 s on one H100."]}